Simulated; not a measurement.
{"formula": "Hf2Co3Cu4", "space_group": "Fmmm", "property": "plasma frequency and Fermi velocity", "method": {"name": "r²SCAN", "program": "The DFT code and BoltzTraP2 26.3.1", "known_error": "In our tests on 28 metals, its plasma frequencies missed the measured ones by 13% in the median and were mostly too high, most of all in the magnets Fe and FeSn, at 1.7 and 2.6 times the measured."}, "notes": ["BoltzTraP2 interpolated the bands from 2116 irreducible k-points. The sums over the Fermi surface are at 300 K, without spin–orbit coupling. The plasma frequency is Drude's, unscreened. All electrons are taken to have one mean free path λ, which isn't calculated. Correlations that make electrons heavier are left out.", "These are the figures of the magnetic order that is given, and can change much with that order.", "The remaining notes are on the crystal's structure and ground state.", "r²SCAN can give a metal moments that are too large, or that the real one lacks, and can choose the wrong order."], "structure": {"cell": {"a": 4.651, "b": 8.194, "c": 12.466}, "sites": [["Hf", "8i", 0, 0, 0.3754], ["Co", "4a", 0, 0, 0], ["Co", "8e", 0.25, 0.25, 0], ["Cu", "16m", 0, 0.1615, 0.1745]], "relaxed_in": "r²SCAN", "starting_structure": "a guess, made by putting other elements into another crystal's structure, and relaxing or resizing it with learned potentials"}, "values": {"plasma_frequency_eV": 3.42, "rms_fermi_velocity_1e5_m_per_s": 3.24, "resistivity_times_mean_free_path_1e-16_ohm_m2": 15.3, "lowest_plasma_frequency_eV": 3.14, "highest_plasma_frequency_eV": 3.72, "resistivity_times_mean_free_path_along_best_axis_1e-16_ohm_m2": 13.6, "resistivity_times_mean_free_path_along_worst_axis_1e-16_ohm_m2": 17.2, "spin_polarisation_of_current_percent": -3}, "ground_state": {"method": "r²SCAN", "program": "dft", "energy_above_hull_meV_per_atom": 0, "magnetic_order": "ferromagnetic"}, "notes_on_the_results": {"notes": ["The plasma frequency is 3.72 eV along c, 3.36 along b and 3.14 along a, with a root mean square of 3.42.", "The resistivity times λ is 13.6 × 10⁻¹⁶ Ω m² along c, 15.4 along b and 17.2 along a, with a harmonic mean of 15.3.", "The mean plasma frequency is 2.37 eV for the majority spin and 2.46 eV for the minority spin, which add in squares. In these sums the two spins have 0.27 and 0.30 states per eV and atom, with root-mean-square velocities of 3.28 and 3.20 × 10⁵ m/s. With one relaxation time, the current's spin polarisation is 3%, in favour of the minority spin."]}, "run_times": {"this_property": ["r²SCAN single point with band energies, 12 runs (9 atoms, 768 k-points, spin-polarised): from 25 s (bands at 120 k-points) to 39 s (bands at 320 k-points) on 16 vCPUs (AMD EPYC), summing to 6.7 min.", "BoltzTraP2, band interpolation and Boltzmann transport, 4 runs (9 atoms, 11 bands): from 7 s (120 irreducible k-points) to 45 s (2,116 irreducible k-points) on 4 vCPUs (AMD EPYC), summing to 74 s.", "Together these used 1.9 vCPU-hours."]}}